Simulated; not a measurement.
{"formula": "Sr2Ag6Ga3", "space_group": "R-3c", "property": "Bader charges", "method": {"name": "r²SCAN, with Bader's analysis of the density", "program": "our DFT code", "known_error": "In our tests on over 100 crystals, our DFT code's and VASP's mean charges of an element differed by 0.01 e in the median, and by about 0.3 e at most, in perchlorates, where our DFT code's match a calculation with all the electrons."}, "notes": ["A Bader charge is not an oxidation state: in a salt it's usually smaller, and in an alloy it also counts how the atoms share the space.", "Our own script averages the atoms' charges, and gives any maximum of the density on a bond between two like atoms of a non-metal or metalloid to those atoms.", "Electrons between the atoms, as in an electride, count as an atom's unless the density has a maximum there."], "values": {"mean_charges_e": {"Sr": 1.41, "Ag": -0.49, "Ga": 0.04}, "mean_basin_volumes_Å3": {"Sr": 19.4, "Ag": 23.3, "Ga": 17.6}}, "structure": {"cell": {"a": 8.453, "c": 22.459}, "sites": [["Sr", "12c", 0, 0, 0.0904], ["Ag", "36f", 0.0177, 0.3727, 0.3477], ["Ga", "18e", 0.1897, 0, 0.25]], "relaxed_in": "r²SCAN", "starting_structure": "a guess, made by putting other elements into another crystal's structure, and relaxing or resizing it with learned potentials"}, "ground_state": {"method": "r²SCAN", "program": "our DFT code", "energy_above_hull_meV_per_atom": 15, "magnetic_order": "none"}, "run_times": {"this_property": ["Our DFT code, r²SCAN single point with Bader charges (22 atoms, 6×6×6 k-mesh): 22 s on 16 vCPUs (Intel Xeon)."]}}